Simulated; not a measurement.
{"formula": "Li3Hg2SbO6", "space_group": "C2/m", "property": "orbital make-up of the electronic states", "method": {"name": "r²SCAN, with Löwdin's projections of the states", "program": "our DFT code", "known_error": "In our tests on 61 crystals, our DFT code and VASP agreed within 0.05 eV on a centre and 1 point on a share nine times in ten, but another choice of orbitals often changes a share by 10 to 60% of itself, and typically moves a centre by 0.1 eV, or by 0.3 for an early metal's d and 0.7 for a metal's p."}, "notes": ["Our DFT code projects the states on free atoms' orbitals, made orthogonal by Löwdin's method, and our own script averages over energy, so counts and shares are approximate.", "A shell's centre is the mean energy of the middle 80% of its filled states, over all its element's atoms, and its marks are the means around their 10% and 90% points. Its count includes its share of the bonds, so a formally empty shell has one too.", "What a shell has below the lowest energy that is counted, as in the 2s bands of N, O and F, is left out, so its count can be short.", "Energies are from the valence-band top, and states are counted down to −12 eV, or −17 for Hg 5d and Sb 5s. A shell may have gaps between its marks, so its centre is a mean and needn't be a level. Weight in a distant band can pull a mark far out, and the centre too.", "The shares of the highest filled and the lowest empty state are means over any states that are degenerate with them. Those within 0.3 eV can differ, since a flatter band nearby can outweigh that state.", "These states are calculated without spin–orbit coupling, which would split Hg 5d and Sb 5p."], "caution": "Some of these results are doubtful; see the notes after them.", "structure": {"cell": {"a": 5.652, "b": 10.072, "c": 5.302, "beta": 110.99}, "sites": [["Li", "2a", 0, 0, 0], ["Li", "4g", 0, 0.3662, 0], ["Hg", "4h", 0, 0.1736, 0.5], ["Sb", "2d", 0, 0.5, 0.5], ["O", "4i", 0.2803, 0, 0.7263], ["O", "8j", 0.2133, 0.3619, 0.7512]], "relaxed_in": "r²SCAN", "starting_structure": "a guess, made by putting other elements into a structure that a learned potential had relaxed, and scaling its cell"}, "values": {"filled_shells": {"Hg 5d": {"electrons_per_atom": 9.9, "centre_eV": -5.39, "lower_mark_eV": -6.3, "upper_mark_eV": -2.8}, "Sb 5s": {"electrons_per_atom": 0.7, "centre_eV": -7.91, "lower_mark_eV": -8.1, "upper_mark_eV": -6.6}, "Sb 5p": {"electrons_per_atom": 1.1, "centre_eV": -4.57, "lower_mark_eV": -6.4, "upper_mark_eV": -3.1}, "O 2p": {"electrons_per_atom": 5.2, "centre_eV": -2.6, "lower_mark_eV": -5.7, "upper_mark_eV": -0.6}}, "shares_within_0.3_eV_of_the_valence_band_top_percent": {"O 2p": 83, "Hg 5d": 15, "the rest": 2}, "shares_within_0.3_eV_of_the_conduction_band_bottom_percent": {"O 2p": 27, "Sb 5s": 2, "Hg 5d": 1, "the rest": 70}, "shares_of_the_highest_filled_state_percent": {"O 2p": 84, "Hg 5d": 15, "the rest": 1}, "shares_of_the_lowest_empty_state_percent": {"O 2p": 23, "Sb 5s": 2, "Hg 5d": 1, "the rest": 74}}, "ground_state": {"method": "r²SCAN", "program": "our DFT code", "energy_above_hull_meV_per_atom": 109, "magnetic_order": "none"}, "notes_on_the_results": {"notes": ["The rest of the states lies in shells that aren't named, such as most elements' outer s, or in no orbital, as between the atoms. At the conduction-band bottom it is so large that the named shells are a poor description. Most metals' empty p shells aren't projected on, so their neighbours' counts and shares take in part of that weight.", "The remaining notes are on the crystal's structure and ground state.", "At its size, the gap in r²SCAN is typically 20 to 40% too narrow, by our tests, and can be under half the real one."]}, "run_times": {"this_property": ["Our DFT code, r²SCAN single point with density of states (12 atoms, 180 k-points, 1,584-point k-mesh for the density of states): 24 s on 16 vCPUs (Intel Xeon)."]}}